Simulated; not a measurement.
{"material": "Fm-3m GeTe(110) on F-43m InP(110)", "family": "junctions of semiconductors and insulators", "design": {"substrate": "InP", "film": "GeTe Fm-3m", "fit": 1}, "method": "One abrupt interface between two stoichiometric slabs in vacuum, at 0 K, with the film strained to the substrate. Indices are on the axes of each space group's standard setting. Each crystal was relaxed beforehand in r²SCAN+rVV10 in VASP. The learned potential PET-MAD ranked its faces and endings, and with D3 chose the arrangement, and but for magnetic metals and some other magnets set the film's thinning and inner displacements and each slab's far face, which DFT holds as they are. r²SCAN+rVV10 in our DFT code (PAW, 480 eV, dipole correction) relaxed up to 6 Å on each side of the interface, and the same atoms of each slab alone, for up to three pairs of endings. The values are those of the pair with the highest work of separation less the cost of its two cuts, which is the potential's less what the bare slabs gain in DFT. Band edges are those of the unstrained bulk crystals in HSE06, plus any spin–orbit shift from r²SCAN in VASP, lined up by the atoms' potentials in each slab's middle, and followed to the interface along any field there.", "check_against_measurements": {"summary": "The valence offsets were compared with published measurements on 103 pairs, whatever face was measured, and the conduction offsets on 40, many of them derived from measured gaps. They were 0.91 and 0.93 eV off (root mean square). Half of the valence offsets were within 0.38 eV, but 19 missed by over 1 eV, and the worst by 3.9 eV. Sorted afterwards, those with a face that is said to be made neutral by a partly filled plane, or with a warning of a field, did no better than predicting no change, and those with a gap of over 6 eV were about 1.2 eV off. The work and the dipole are unchecked. About a fifth of the library was added after this comparison: most of its magnets, ordered alloys and semimetals, every crystal of over 24 atoms, and those with Pr, Nd or a noble gas.", "properties": {"valence offset": {"bar": "missed, with a mean error in a change of 0.92 eV, against a bar of 0.35 and 1.76 for predicting no change", "least_change_taken_as_resolved": "0.95 eV"}, "conduction offset": {"bar": "missed, with a mean error in a change of 0.70 eV, against a bar of 0.35 and 1.42 for predicting no change", "least_change_taken_as_resolved": "0.95 eV"}}}, "known_limit": "Our DFT code often warns that a k-mesh, which is shifted off Γ, lacks the crystal's symmetry. For 107 bulk crystals with that warning, the HSE06 gaps were within 0.1 eV of VASP's. Its effect on the slabs is untested.", "warnings": ["Spin–orbit coupling may close or invert GeTe's gap, which these edges don't allow for, so they may be out by a few tenths of an eV.", "Nothing tests how far the two crystals would react in time, or whether this interface could be grown. Other faces, endings or oxygen contents can give very different values."], "caution": "Some of these results are doubtful; see the notes after them.", "substrate": {"formula": "InP", "space_group": "F-43m", "lattice_lengths_A": [5.886, 5.886, 5.886], "face": "(110)", "cells_in_the_ending": 1, "outer_planes_before_relaxing": "InP, InP at 2.1 Å", "on_the_relaxed_bare_face": "each element's outermost atom lies at a depth of 0.0 Å for P and 0.7 Å for In", "hse06_gap_eV": 1.38, "r2scan_rvv10_gap_without_spin_orbit_coupling_eV": 1.06, "spin_orbit_coupling_included": true, "bare_ionisation_energy_eV": 5.62, "bare_electron_affinity_eV": 4.24}, "film": {"formula": "GeTe", "space_group": "Fm-3m", "lattice_lengths_A": [5.945, 5.945, 5.945], "face": "(110)", "cells_in_the_ending": 1, "outer_planes_before_relaxing": "GeTe, GeTe at 2.1 Å", "on_the_relaxed_bare_face": "each element's outermost atom lies at a depth of 0.0 Å for Te and 0.3 Å for Ge", "note": "The lattice lengths are the unstrained crystal's, and the bare levels the strained film's.", "hse06_gap_eV": 0.28, "r2scan_rvv10_gap_without_spin_orbit_coupling_eV": 0.12, "spin_orbit_coupling_included": true, "bare_ionisation_energy_eV": 4.55, "bare_electron_affinity_eV": 4.27}, "fit": "1 cell of GeTe(110) on 1 of InP(110), with [1-10] along [1-10], in 24.5 Å² and 44 atoms; the film is strained by −1.0% and −1.0% in the plane and +0.7% along its normal", "values": {"valence_offset_eV": 1.22, "conduction_offset_eV": 0.12, "work_of_separation_J_per_m2": 0.83, "shortest_distance_across_A": 2.58, "interface_dipole_eV": 0.16, "alignment": "between types I and II, as the two conduction edges are nearly level"}, "standard_errors": {"valence_offset_eV": 0.2, "conduction_offset_eV": 0.2, "interface_dipole_eV": 0.2}, "definitions": {"valence_offset_eV": "The film's valence edge less the substrate's.", "conduction_offset_eV": "The film's conduction edge less the substrate's.", "work_of_separation_J_per_m2": "The energy to part the interface into two relaxed slabs, with the film still strained.", "shortest_distance_across_A": "The shortest distance between an atom of the substrate and one of the film.", "interface_dipole_eV": "How far joining raises the film's levels against the substrate's, from where a common vacuum level puts them.", "standard_errors": "Rough allowances for tied endings, a field in a slab, charge in r²SCAN's bands or a semimetal's gap on the k-mesh. They aren't statistical, and leave out the method's own error."}, "search": ["the learned potential PET-MAD, with D3's dispersion, relaxed 32 placings, and has a work of separation of 0.82 J/m² for this one", "InP ends, before relaxing and in one cell of its face, in InP, InP at 2.1 Å", "GeTe ends, before relaxing and in one cell of its face, in GeTe, GeTe at 2.1 Å"], "other_endings": [], "bonding": "shortest distance across 2.58 Å (Ge–P, the film's atom first); contacts within 1.17 times their covalent radii and 0.7 Å of both atoms' shortest: Ge–P 4.1 per nm² at 2.58 Å, Te–In 4.1 per nm² at 2.88 Å", "structure": {"cell_A": [[4.162, 0.0, 0.0], [0.0, 5.886, 0.0], [0.0, 0.0, 57.6]], "symbols": "In P In P In P In P In P In P In P In P In P In P In P Ge Te Ge Te Ge Te Ge Te Ge Te Ge Te Ge Te Ge Te Ge Te Ge Te Ge Te", "substrate_atoms": 22, "positions_from_the_learned_potential_A": [[4.16, 5.47, 7.22], [2.08, 4.23, 6.56], [2.08, 2.93, 8.78], [0.0, 1.47, 8.88], [0.0, 5.87, 10.98], [2.08, 4.38, 10.92], [2.08, 2.94, 13.02], [0.0, 1.47, 13.02], [0.0, 0.0, 15.1], [2.08, 4.41, 15.1], [2.08, 2.94, 17.18], [0.0, 1.47, 17.18], [0.0, 0.0, 19.27], [2.08, 4.41, 19.27], [2.08, 2.94, 21.35], [0.0, 1.47, 21.35], [0.0, 5.86, 23.39], [2.08, 4.4, 23.45], [2.09, 2.93, 25.55], [0.01, 1.48, 25.45], [4.13, 5.78, 27.39], [2.04, 4.31, 27.7], [3.63, 4.18, 50.74], [3.62, 1.0, 51.04], [1.55, 1.13, 49.14], [1.55, 3.96, 48.89], [3.62, 4.19, 46.61], [3.62, 1.04, 46.7], [1.54, 1.09, 44.65], [1.54, 4.03, 44.65], [3.62, 4.03, 42.54], [3.62, 1.09, 42.54], [1.54, 1.09, 40.42], [1.54, 4.03, 40.42], [3.62, 4.03, 38.31], [3.62, 1.09, 38.31], [1.54, 1.09, 36.19], [1.54, 4.03, 36.19], [3.46, 3.94, 34.08], [3.65, 1.13, 34.09], [1.47, 1.01, 31.91], [1.52, 4.09, 31.97], [3.31, 3.93, 29.87], [3.62, 1.21, 29.91]], "relaxed_positions_A": [[4.16, 5.47, 7.22], [2.08, 4.23, 6.56], [2.08, 2.93, 8.78], [0.0, 1.47, 8.88], [0.0, 5.87, 10.98], [2.08, 4.38, 10.92], [2.08, 2.94, 13.02], [0.0, 1.47, 13.02], [0.0, 0.0, 15.1], [2.08, 4.41, 15.1], [2.08, 2.94, 17.18], [0.0, 1.47, 17.18], [0.0, 0.0, 19.27], [2.08, 4.41, 19.27], [2.08, 2.94, 21.35], [0.0, 1.47, 21.35], [-0.0, 5.86, 23.4], [2.08, 4.4, 23.45], [2.08, 2.95, 25.57], [-0.0, 1.49, 25.44], [4.14, 5.8, 27.39], [2.06, 4.32, 27.71], [3.64, 4.22, 50.76], [3.64, 1.04, 51.06], [1.56, 1.17, 49.16], [1.56, 4.0, 48.92], [3.64, 4.23, 46.64], [3.64, 1.08, 46.73], [1.56, 1.13, 44.68], [1.56, 4.07, 44.68], [3.64, 4.07, 42.56], [3.64, 1.13, 42.56], [1.56, 1.13, 40.45], [1.56, 4.07, 40.45], [3.64, 4.07, 38.33], [3.64, 1.13, 38.33], [1.56, 1.13, 36.22], [1.56, 4.07, 36.22], [3.48, 3.95, 34.12], [3.66, 1.12, 34.12], [1.44, 0.99, 31.97], [1.52, 4.05, 31.99], [3.34, 3.93, 29.91], [3.62, 1.17, 29.92]], "largest_force_eV_per_A": 0.018}, "notes_on_the_results": {"warnings": ["In r²SCAN's narrower gaps the two crystals' bands overlap, so charge that passes between them may make the offsets too small."]}, "run_times": ["structure search with the learned potential PET-MAD and D3 (44 atoms): 96 s on 16 vCPUs (AMD EPYC).", "r²SCAN+rVV10 potentials and edges of a bulk crystal in our DFT code, 2 runs (2 atoms): 3 to 13 s each on 16 vCPUs (AMD EPYC, Intel Xeon).", "HSE06 band edges of a bulk crystal in our DFT code, 2 runs (2 atoms): 5 to 19 s each on 16 vCPUs (AMD EPYC, Intel Xeon).", "r²SCAN+rVV10 relaxation of a slab in our DFT code, 3 runs (22 to 44 atoms): 26 to 78 s each on 16 vCPUs (AMD EPYC).", "r²SCAN+rVV10 single point of a slab in our DFT code, 3 runs (22 to 44 atoms): 10 to 34 s each on 16 vCPUs (AMD EPYC)."]}